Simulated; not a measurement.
{"series": "Ordered monolayers: R = undec-10-enyl; bare Rh(111); 4.60 molecules per nm²", "what_changes": "the head", "about": "These values are gathered from the members' own records, and the series may have further members that aren't given here. A pair of members is compared in the methods that have both. The methods disagree on it if two put it in opposite orders, each by more than any stated margin, and it's otherwise too close to tell if one is within that margin. Signs are counted likewise. A percentage is null where the mean size is within the margin. Agreement between methods doesn't show that they're right.", "quantities": [{"quantity": "the energy of the equation, per molecule, in eV", "methods_and_checks": ["Plane-wave PAW DFT in VASP 6.6.1, at 0 K with no vibrations. rev-vdW-DF2 relaxed the structures, and r²SCAN+rVV10, optB88-vdW and BEEF-vdW are single points on those. These calculations missed our marks against measured monolayers, as their changes of work function are off by 69 to 87%, mostly too negative, and their energies are unchecked. A second, harder search of 55 random layers found a packing over 0.1 eV lower for 3 of them, by up to 0.3 eV (16%). It moved their changes of work function, which depend strongly on the packing, by about 0.14 eV (12%) on average, and by up to 1.6 eV."], "members": [{"member": "R–COOH → RCOO* + ½ H₂", "rev-vdW-DF2": -1.68, "r²SCAN+rVV10": -1.9, "optB88-vdW": -2.14, "BEEF-vdW": -1.14}, {"member": "R–PO(OH)₂ → RPO₃H* + ½ H₂", "rev-vdW-DF2": -2.25, "r²SCAN+rVV10": -2.54, "optB88-vdW": -2.72, "BEEF-vdW": -1.62}, {"member": "R–SH → RS* + ½ H₂", "rev-vdW-DF2": -2.78, "r²SCAN+rVV10": -2.99, "optB88-vdW": -3.07, "BEEF-vdW": -2.15}], "agreement": {"margin": 0.1, "all methods": {"on_each_member's_sign": {"agree": 3, "disagree": 0}, "on_each_pair's_order": {"agree": 3, "disagree": 0}}, "r²SCAN+rVV10 against rev-vdW-DF2": {"on_each_member's_sign": {"agree": 3, "disagree": 0}, "on_each_pair's_order": {"agree": 3, "disagree": 0}, "mean_difference": -0.24, "mean_absolute_difference_as_percent_of_the_mean_size": 10.7, "mean_absolute_difference_in_changes_between_members_as_percent_of_their_mean_size": 7.3}, "optB88-vdW against rev-vdW-DF2": {"on_each_member's_sign": {"agree": 3, "disagree": 0}, "on_each_pair's_order": {"agree": 3, "disagree": 0}, "mean_difference": -0.407, "mean_absolute_difference_as_percent_of_the_mean_size": 18.2, "mean_absolute_difference_in_changes_between_members_as_percent_of_their_mean_size": 16.4}, "BEEF-vdW against rev-vdW-DF2": {"on_each_member's_sign": {"agree": 3, "disagree": 0}, "on_each_pair's_order": {"agree": 3, "disagree": 0}, "mean_difference": 0.6, "mean_absolute_difference_as_percent_of_the_mean_size": 26.8, "mean_absolute_difference_in_changes_between_members_as_percent_of_their_mean_size": 8.2}}}, {"quantity": "the change of work function, in eV", "methods_and_checks": ["Plane-wave PAW DFT in VASP 6.6.1, at 0 K with no vibrations. rev-vdW-DF2 relaxed the structures, and r²SCAN+rVV10, optB88-vdW and BEEF-vdW are single points on those. These calculations missed our marks against measured monolayers, as their changes of work function are off by 69 to 87%, mostly too negative, and their energies are unchecked. A second, harder search of 55 random layers found a packing over 0.1 eV lower for 3 of them, by up to 0.3 eV (16%). It moved their changes of work function, which depend strongly on the packing, by about 0.14 eV (12%) on average, and by up to 1.6 eV."], "members": [{"member": "R–COOH → RCOO* + ½ H₂", "rev-vdW-DF2": -1.31, "r²SCAN+rVV10": -1.23, "optB88-vdW": -1.27, "BEEF-vdW": -1.09}, {"member": "R–PO(OH)₂ → RPO₃H* + ½ H₂", "rev-vdW-DF2": -1.54, "r²SCAN+rVV10": -1.44, "optB88-vdW": -1.5, "BEEF-vdW": -1.31}, {"member": "R–SH → RS* + ½ H₂", "rev-vdW-DF2": -1.42, "r²SCAN+rVV10": -1.35, "optB88-vdW": -1.38, "BEEF-vdW": -1.22}], "agreement": {"margin": 0.3, "all methods": {"on_each_member's_sign": {"agree": 3, "disagree": 0}, "on_each_pair's_order": {"agree": 0, "disagree": 0, "too_close_to_tell": 3}}, "r²SCAN+rVV10 against rev-vdW-DF2": {"on_each_member's_sign": {"agree": 3, "disagree": 0}, "on_each_pair's_order": {"agree": 0, "disagree": 0, "too_close_to_tell": 3}, "mean_difference": 0.0833, "mean_absolute_difference_as_percent_of_the_mean_size": 5.9, "mean_absolute_difference_in_changes_between_members_as_percent_of_their_mean_size": null}, "optB88-vdW against rev-vdW-DF2": {"on_each_member's_sign": {"agree": 3, "disagree": 0}, "on_each_pair's_order": {"agree": 0, "disagree": 0, "too_close_to_tell": 3}, "mean_difference": 0.04, "mean_absolute_difference_as_percent_of_the_mean_size": 2.8, "mean_absolute_difference_in_changes_between_members_as_percent_of_their_mean_size": null}, "BEEF-vdW against rev-vdW-DF2": {"on_each_member's_sign": {"agree": 3, "disagree": 0}, "on_each_pair's_order": {"agree": 0, "disagree": 0, "too_close_to_tell": 3}, "mean_difference": 0.217, "mean_absolute_difference_as_percent_of_the_mean_size": 15.2, "mean_absolute_difference_in_changes_between_members_as_percent_of_their_mean_size": null}}}]}